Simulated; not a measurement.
{"formula": "Ca2MnGa3", "space_group": "Cmcm", "property": "Bader charges", "method": {"name": "r²SCAN, with Bader's analysis of the density", "program": "our DFT code", "known_error": "In our tests on over 100 crystals, our DFT code's and VASP's mean charges of an element differed by 0.01 e in the median, and by about 0.3 e at most, in perchlorates, where our DFT code's match a calculation with all the electrons."}, "notes": ["A Bader charge is not an oxidation state: in a salt it's usually smaller, and in an alloy it also counts how the atoms share the space.", "Our own script averages the atoms' charges, and gives any maximum of the density on a bond between two like atoms of a non-metal or metalloid to those atoms.", "Electrons between the atoms, as in an electride, count as an atom's unless the density has a maximum there.", "The remaining notes are on the crystal's structure and ground state.", "r²SCAN can give a metal moments that are too large, or that the real one lacks, and can choose the wrong order."], "values": {"mean_charges_e": {"Ca": 1.29, "Mn": 0.08, "Ga": -0.89}, "mean_basin_volumes_Å3": {"Ca": 14.3, "Mn": 18.2, "Ga": 24.7}}, "structure": {"cell": {"a": 5.695, "b": 9.184, "c": 9.244}, "sites": [["Ca", "8f", 0, 0.3333, 0.0669], ["Mn", "4c", 0, 0.8513, 0.25], ["Ga", "4a", 0, 0, 0], ["Ga", "8g", 0.2339, 0.5943, 0.25]], "relaxed_in": "r²SCAN", "starting_structure": "a guess, made by putting other elements into another crystal's structure, and relaxing or resizing it with learned potentials"}, "ground_state": {"method": "r²SCAN", "program": "our DFT code", "energy_above_hull_meV_per_atom": 37, "magnetic_order": "antiferromagnetic"}, "run_times": {"this_property": ["Our DFT code, r²SCAN single point with Bader charges (24 atoms, 180 k-points, spin-polarised): 3.1 min on 16 vCPUs (Intel Xeon)."]}}